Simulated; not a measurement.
{"formula": "Ba3Lu2WO9", "space_group": "P-3m1", "property": "Bader charges", "method": {"name": "r²SCAN, with Bader's analysis of the density", "program": "our DFT code", "known_error": "In our tests on over 100 crystals, our DFT code's and VASP's mean charges of an element differed by 0.01 e in the median, and by about 0.3 e at most, in perchlorates, where our DFT code's match a calculation with all the electrons."}, "notes": ["Sites are numbered by element in the order of the structure's list, and are given only where an element's atoms differ by 0.05 e or more.", "A Bader charge is not an oxidation state: in a salt it's usually smaller, and in an alloy it also counts how the atoms share the space.", "Our own script averages the atoms' charges, and gives any maximum of the density on a bond between two like atoms of a non-metal or metalloid to those atoms.", "The values leave out spin–orbit coupling.", "The remaining notes are on the crystal's structure and ground state.", "The gap in r²SCAN is typically 20 to 30% too narrow, by our tests.", "With spin–orbit coupling a gap in r²SCAN is usually too narrow, so it needn't be nearer the real one than the gap without."], "structure": {"cell": {"a": 5.965, "c": 7.3}, "sites": [["Ba", "1a", 0, 0, 0], ["Ba", "2d", "1/3", "2/3", 0.3176], ["Lu", "2d", "1/3", "2/3", 0.8326], ["W", "1b", 0, 0, 0.5], ["O", "3e", 0.5, 0, 0], ["O", "6i", 0.1533, 0.8467, 0.6509]], "relaxed_in": "r²SCAN", "starting_structure": "a guess, made by putting other elements into another crystal's structure, and relaxing or resizing it with learned potentials"}, "values": {"mean_charges_e": {"Ba": 1.59, "Lu": 2.16, "W": 3.13, "O": -1.36}, "charges_of_unlike_sites_e": {"O1": -1.43, "O2": -1.32}, "mean_basin_volumes_Å3": {"Ba": 23.0, "Lu": 11.4, "W": 8.5, "O": 13.9}}, "ground_state": {"method": "r²SCAN", "program": "our DFT code", "energy_above_hull_meV_per_atom": 0, "magnetic_order": "none"}, "run_times": {"this_property": ["Our DFT code, r²SCAN single point with Bader charges (15 atoms, 240 k-points): 42 s on 4 vCPUs (Intel Xeon)."]}}